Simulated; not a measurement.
{"series": "Reactions with Si2H6 in the gas: silylation, by its Si–SiH3, at a precursor's I", "what_changes": "the precursor, which may be a fragment of one or the product of its earlier exchanges, and may never have been made", "about": "These values are gathered from the members' own records, and the series may have further members that aren't given here. A pair of members is compared in the methods that have both. The methods disagree on it if two put it in opposite orders, each by more than any stated margin, and it's otherwise too close to tell if one is within that margin. Signs are counted likewise. A percentage is null where the mean size is within the margin. Agreement between methods doesn't show that they're right.", "quantities": [{"quantity": "the reaction's enthalpy at 298 K, in kJ/mol", "methods_and_checks": ["Single points in def2-TZVPD in PySCF, on ωB97X-D3(BJ) structures (or in a few cases ωB97X-V's) that the learned potential OrbMol-v2 proposed, with harmonic thermal terms. Each is one reaction of free molecules in the gas, which was listed by rule, and the pair may react faster in another way. Against measurements on small molecules, ωB97M-V missed three of our five marks. Its reaction enthalpies are off by 7 kJ/mol on average (8%) in 27 cases with no transition metal, which passed, and by 20 (24%) in 14 with one, which missed. Its 16 rates of abstraction are off threefold on average, which passed. Its 12 other rates are off twentyfold, and their changes between like cases by 106%, which missed. The worst are its only two of transition metals: Ti(NMe2)4 with NH3 is ten million times too slow, for no known reason, and Fe(CO)4 with H2, which changes spin, 20,000 times too fast. Its 20 activation energies are off by 7 kJ/mol (42%), which missed. In that order CCSD(T), which lacks that Ti case, is off by 6%, 16%, elevenfold, eightfold and 21%. Four more cases have no calculated rate. Nearly all the rates are of silanes and germanes, and none is of Mo, W, Ru, Rh or Ir, nor of an exchange between centres, a silylation, an addition to an oxo or a transfer of O."], "members": [{"member": "CuI + Si2H6 → Cu(SiH3) + SiH3I", "note": "Its own record has doubts.", "ωB97M-V": 27.6, "PW6B95-D3(BJ)": 27.0, "PBE0-D3(BJ)": 28.6, "r²SCAN-D4": 17.1}, {"member": "HfI4 + Si2H6 → Hf(SiH3)I3 + SiH3I", "ωB97M-V": 107.4, "PW6B95-D3(BJ)": 113.3, "PBE0-D3(BJ)": 111.7, "r²SCAN-D4": 114.9}, {"member": "MoI4 + Si2H6 → Mo(SiH3)I3 + SiH3I (MoI4 as a triplet) (Mo(SiH3)I3 as a triplet)", "ωB97M-V": 12.3, "PW6B95-D3(BJ)": 29.8, "PBE0-D3(BJ)": 27.9, "r²SCAN-D4": 35.3}, {"member": "MoO2I2 + Si2H6 → MoO2(SiH3)I + SiH3I", "note": "Its own record has doubts.", "ωB97M-V": 28.1, "PW6B95-D3(BJ)": 40.8, "PBE0-D3(BJ)": 41.8, "r²SCAN-D4": 50.1}, {"member": "NbI5 + Si2H6 → Nb(SiH3)I4 + SiH3I", "ωB97M-V": -12.1, "PW6B95-D3(BJ)": 7.9, "PBE0-D3(BJ)": 5.7, "r²SCAN-D4": 15.1}, {"member": "SiH2I2 + Si2H6 → SiH3SiH2I + SiH3I", "ωB97M-V": -3.3, "PW6B95-D3(BJ)": -2.1, "PBE0-D3(BJ)": -2.5, "r²SCAN-D4": -1.8}, {"member": "TaI5 + Si2H6 → Ta(SiH3)I4 + SiH3I", "ωB97M-V": 12.9, "PW6B95-D3(BJ)": 26.7, "PBE0-D3(BJ)": 24.1, "r²SCAN-D4": 29.2}, {"member": "TiI4 + Si2H6 → Ti(SiH3)I3 + SiH3I", "note": "Its own record has doubts.", "ωB97M-V": 56.6, "PBE0-D3(BJ)": 79.9, "r²SCAN-D4": 94.5}], "agreement": {"margin": 4.0, "all methods": {"on_each_member's_sign": {"agree": 6, "disagree": 1, "too_close_to_tell": 1}, "on_each_pair's_order": {"agree": 22, "disagree": 3, "too_close_to_tell": 3}}, "PBE0-D3(BJ) against ωB97M-V": {"on_each_member's_sign": {"agree": 6, "disagree": 1, "too_close_to_tell": 1}, "on_each_pair's_order": {"agree": 24, "disagree": 1, "too_close_to_tell": 3}, "mean_difference": 11.0, "mean_absolute_difference_as_percent_of_the_mean_size": 33.7, "mean_absolute_difference_in_changes_between_members_as_percent_of_their_mean_size": 23.2}, "r²SCAN-D4 against ωB97M-V": {"on_each_member's_sign": {"agree": 6, "disagree": 1, "too_close_to_tell": 1}, "on_each_pair's_order": {"agree": 22, "disagree": 3, "too_close_to_tell": 3}, "mean_difference": 15.6, "mean_absolute_difference_as_percent_of_the_mean_size": 56.1, "mean_absolute_difference_in_changes_between_members_as_percent_of_their_mean_size": 43.4}, "PW6B95-D3(BJ) against ωB97M-V": {"on_each_member's_sign": {"agree": 5, "disagree": 1, "too_close_to_tell": 1}, "on_each_pair's_order": {"agree": 16, "disagree": 1, "too_close_to_tell": 4}, "mean_difference": 10.1, "mean_absolute_difference_as_percent_of_the_mean_size": 35.2, "mean_absolute_difference_in_changes_between_members_as_percent_of_their_mean_size": 23.4}}}, {"quantity": "the enthalpy of the fastest path's highest saddle over the free reactants at 298 K, in kJ/mol", "methods_and_checks": ["Single points in def2-TZVPD in PySCF, on ωB97X-D3(BJ) structures (or in a few cases ωB97X-V's) that the learned potential OrbMol-v2 proposed, with harmonic thermal terms. Each is one reaction of free molecules in the gas, which was listed by rule, and the pair may react faster in another way. Against measurements on small molecules, ωB97M-V missed three of our five marks. Its reaction enthalpies are off by 7 kJ/mol on average (8%) in 27 cases with no transition metal, which passed, and by 20 (24%) in 14 with one, which missed. Its 16 rates of abstraction are off threefold on average, which passed. Its 12 other rates are off twentyfold, and their changes between like cases by 106%, which missed. The worst are its only two of transition metals: Ti(NMe2)4 with NH3 is ten million times too slow, for no known reason, and Fe(CO)4 with H2, which changes spin, 20,000 times too fast. Its 20 activation energies are off by 7 kJ/mol (42%), which missed. In that order CCSD(T), which lacks that Ti case, is off by 6%, 16%, elevenfold, eightfold and 21%. Four more cases have no calculated rate. Nearly all the rates are of silanes and germanes, and none is of Mo, W, Ru, Rh or Ir, nor of an exchange between centres, a silylation, an addition to an oxo or a transfer of O."], "members": [{"member": "CuI + Si2H6 → Cu(SiH3) + SiH3I", "note": "Its own record has doubts.", "ωB97M-V": 0.2, "PW6B95-D3(BJ)": -8.6, "PBE0-D3(BJ)": -12.7, "r²SCAN-D4": -51.1}, {"member": "HfI4 + Si2H6 → Hf(SiH3)I3 + SiH3I", "ωB97M-V": 135.7, "PW6B95-D3(BJ)": 108.6, "PBE0-D3(BJ)": 115.9, "r²SCAN-D4": 140.3}, {"member": "SiH2I2 + Si2H6 → SiH3SiH2I + SiH3I", "ωB97M-V": 216.6, "PW6B95-D3(BJ)": 191.6, "PBE0-D3(BJ)": 190.3, "r²SCAN-D4": 201.3}, {"member": "TiI4 + Si2H6 → Ti(SiH3)I3 + SiH3I", "note": "Its own record has doubts.", "ωB97M-V": 149.1, "PBE0-D3(BJ)": 132.3, "r²SCAN-D4": 163.2}], "agreement": {"margin": 4.0, "all methods": {"on_each_member's_sign": {"agree": 3, "disagree": 0, "too_close_to_tell": 1}, "on_each_pair's_order": {"agree": 6, "disagree": 0}}, "PBE0-D3(BJ) against ωB97M-V": {"on_each_member's_sign": {"agree": 3, "disagree": 0, "too_close_to_tell": 1}, "on_each_pair's_order": {"agree": 6, "disagree": 0}, "mean_difference": -18.9, "mean_absolute_difference_as_percent_of_the_mean_size": 15.1, "mean_absolute_difference_in_changes_between_members_as_percent_of_their_mean_size": 6.5}, "r²SCAN-D4 against ωB97M-V": {"on_each_member's_sign": {"agree": 3, "disagree": 0, "too_close_to_tell": 1}, "on_each_pair's_order": {"agree": 6, "disagree": 0}, "mean_difference": -12.0, "mean_absolute_difference_as_percent_of_the_mean_size": 17.0, "mean_absolute_difference_in_changes_between_members_as_percent_of_their_mean_size": 32.6}, "PW6B95-D3(BJ) against ωB97M-V": {"on_each_member's_sign": {"agree": 2, "disagree": 0, "too_close_to_tell": 1}, "on_each_pair's_order": {"agree": 3, "disagree": 0}, "mean_difference": -20.3, "mean_absolute_difference_as_percent_of_the_mean_size": 17.3, "mean_absolute_difference_in_changes_between_members_as_percent_of_their_mean_size": 8.5}}}]}